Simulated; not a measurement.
{"material": "Fm-3m Ir₂P(110) on P2₁3 RuSi(110)", "family": "metals on semiconductors and insulators", "design": {"substrate": "RuSi", "film": "Ir2P", "fit": 1}, "method": "One abrupt interface between two stoichiometric slabs in vacuum, at 0 K, with the film strained to the substrate. Indices are on the axes of each space group's standard setting. Each crystal was relaxed beforehand in r²SCAN+rVV10 in VASP. The learned potential PET-MAD ranked its faces and endings, and with D3 chose the arrangement, and but for magnetic metals and some other magnets set the film's thinning and inner displacements and each slab's far face, which DFT holds as they are. r²SCAN+rVV10 in our DFT code (PAW, 480 eV, dipole correction) relaxed up to 6 Å on each side of the interface, and the same atoms of each slab alone, for up to three pairs of endings. The values are those of the pair with the highest work of separation less the cost of its two cuts, which is the potential's less what the bare slabs gain in DFT. Band edges are those of the unstrained bulk crystals in HSE06, plus any spin–orbit shift from r²SCAN in VASP, lined up by the atoms' potentials in each slab's middle, and followed to the interface along any field there.", "check_against_measurements": {"summary": "The barriers were compared with published measurements on 249 pairs, whatever face was measured and with a pair's two barriers related by its measured gap, and were 0.45 eV off for electrons and 0.53 for holes (root mean square), with the largest misses on wide gaps. Their differences between two substrates under one metal beat predicting none, though for electrons only narrowly without the gaps of over 5 eV, but those between two metals on one substrate didn't: they were 0.44 eV off against 0.38, though 70% of those measured at 0.2 eV or more had the right sign. The works were compared with those of 62 pairs, mostly from liquid drops on ceramics or glass and then raised by 28% (the median by which the solid metals' calculated surface energies exceed their liquids' measured surface tensions), and were 0.76 J/m² too high on average, most of all on nitrides, SiC and diamond, and their differences were worse than predicting none (1.04 against 0.54 J/m²). The dipole is unchecked. Where two metals' barriers were calculated to differ by 0.65 eV or more, the measured difference was typically a third of that, so a ranking of metals is the calculation's, and may not hold in real contacts. The 25 electron barriers that were calculated at 0.6 eV or less, with 1.5 eV or more for holes, were 0.5 eV too low on average. About a fifth of the library was added after this comparison: most of its magnets, ordered alloys and semimetals, every crystal of over 24 atoms, and those with Pr, Nd or a noble gas. Eleven electron barriers with those metals, seven of them Cr's, were then 0.77 eV off, or 0.43 without Cr on BN, which was 2.2 eV too low. Three more were stopped unfinished.", "properties": {"electron barrier": {"bar": "missed, with an error in a change of substrate of 0.63 eV, against a bar of 0.40 and 1.31 for predicting no change", "least_change_taken_as_resolved": "0.65 eV"}, "hole barrier": {"bar": "missed, with an error in a change of substrate of 0.80 eV, against a bar of 0.40 and 1.71 for predicting no change", "least_change_taken_as_resolved": "0.8 eV"}}, "failed": {"a barrier's change between two metals on one substrate": "an error of 0.44 eV, against a bar of 0.40 and 0.38 for predicting no change", "work of separation": "an error in a change of 1.04 J/m², against a bar of 0.45 and 0.54 for predicting no change"}}, "known_limit": "Against measurements of liquid metals on crystals with a gap, this method's works of separation did worse than predicting no change. They are those of ideal, clean faces, and can be many times the measured ones, above all on diamond, SiC and nitrides.", "warnings": ["Nothing tests how far the two crystals would react in time, or whether this interface could be grown. Other faces, endings or oxygen contents can give very different values."], "caution": "Some of these results are doubtful; see the notes after them.", "substrate": {"formula": "RuSi", "space_group": "P2_13", "lattice_lengths_A": [4.701, 4.701, 4.701], "face": "(110)", "cells_in_the_ending": 1, "outer_planes_before_relaxing": "Si, RuSi at 0.6 Å, Ru₂ at 1.4 Å, RuSi at 2.2 Å", "on_the_relaxed_bare_face": "each element's outermost atom lies at a depth of 0.0 Å for Si and 0.5 Å for Ru", "hse06_gap_eV": 0.7, "r2scan_rvv10_gap_without_spin_orbit_coupling_eV": 0.3, "spin_orbit_coupling_included": true, "bare_ionisation_energy_eV": 5.49, "bare_electron_affinity_eV": 4.8}, "film": {"formula": "Ir2P", "space_group": "Fm-3m", "lattice_lengths_A": [5.531, 5.531, 5.531], "face": "(110)", "cells_in_the_ending": 1, "outer_planes_before_relaxing": "Ir₂P, Ir₂P at 2.0 Å", "on_the_relaxed_bare_face": "each element's outermost atom lies at a depth of 0.0 Å for P and 0.0 Å for Ir", "note": "The lattice lengths are the unstrained crystal's, and the bare levels the strained film's.", "bare_work_function_eV": 5.14}, "fit": "3 cells of Ir₂P(110) on 2 of RuSi(110), with [1-1-2] along [1-10], in 62.5 Å² and 166 atoms; the film is strained by −1.8% and −1.8% in the plane and +2.0% along its normal", "values": {"electron_barrier_eV": 0.45, "hole_barrier_eV": 0.25, "work_of_separation_J_per_m2": 3.75, "shortest_distance_across_A": 2.27, "interface_dipole_eV": -0.1}, "standard_errors": {"electron_barrier_eV": 0.2, "hole_barrier_eV": 0.2, "interface_dipole_eV": 0.2}, "definitions": {"electron_barrier_eV": "The substrate's conduction edge less the Fermi level.", "hole_barrier_eV": "The Fermi level less the substrate's valence edge.", "work_of_separation_J_per_m2": "The energy to part the interface into two relaxed slabs, with the film still strained.", "shortest_distance_across_A": "The shortest distance between an atom of the substrate and one of the film.", "interface_dipole_eV": "How far joining raises the film's levels against the substrate's, from where a common vacuum level puts them.", "standard_errors": "Rough allowances for tied endings, a field in a slab, charge in r²SCAN's bands or a semimetal's gap on the k-mesh. They aren't statistical, and leave out the method's own error."}, "search": ["the learned potential PET-MAD, with D3's dispersion, relaxed 32 placings, and has a work of separation of 3.81 J/m² for this one", "RuSi ends, before relaxing and in one cell of its face, in Si, RuSi at 0.6 Å, Ru₂ at 1.4 Å, RuSi at 2.2 Å", "Ir₂P ends, before relaxing and in one cell of its face, in Ir₂P, Ir₂P at 2.0 Å"], "other_endings": [], "bonding": "shortest distance across 2.27 Å (Ir–Si, the film's atom first); contacts within 1.17 times their covalent radii and 0.7 Å of both atoms' shortest: Ir–Si 12.8 per nm² at 2.27–2.72 Å, P–Si 1.6 per nm² at 2.34 Å, P–Ru 1.6 per nm² at 2.47 Å, Ir–Ru 11.2 per nm² at 2.65–3.05 Å", "structure": {"cell_A": [[0.0, 6.648, 0.0], [-9.402, 0.0, 0.0], [0.0, 0.0, 48.0]], "symbols": "Si Ru Si Ru Ru Ru Si Si Si Ru Si Ru Ru Ru Si Si Si Ru Si Ru Ru Ru Si Si Si Ru Si Ru Ru Ru Si Si Si Ru Si Ru Ru Ru Si Si Si Ru Si Ru Ru Ru Si Si Si Ru Si Ru Ru Ru Si Si Si Ru Si Ru Ru Ru Si Si Si Ru Si Ru Ru Ru Si Si Si Ru Si Ru Ru Ru Si Si Si Ru Si Ru Ru Ru Si Si Si Ru Si Ru Ru Ru Si Si Si Ru Si Ru Ru Ru Si Si Si Ru Si Ru Ru Ru Si Si Ir Ir P Ir Ir P Ir Ir P Ir Ir P Ir Ir P Ir Ir P Ir Ir P Ir Ir P Ir Ir P Ir Ir P Ir Ir P Ir Ir P Ir Ir P Ir Ir P Ir Ir P Ir Ir P Ir Ir P Ir Ir P", "substrate_atoms": 112, "positions_from_the_learned_potential_A": [[-1.86, 3.23, 6.95], [-4.18, 2.63, 7.48], [-2.81, 0.64, 7.63], [-0.48, 0.1, 8.22], [-2.8, 5.0, 8.35], [-1.78, 2.42, 9.16], [-0.39, 4.45, 8.89], [-4.26, 1.73, 9.69], [-1.91, 6.61, 10.14], [-4.16, 5.86, 10.74], [-2.75, 3.95, 10.73], [-0.56, 3.34, 11.55], [-2.9, 1.66, 11.62], [-1.79, 5.78, 12.39], [-0.41, 1.08, 12.39], [-4.29, 4.99, 12.98], [-1.94, 3.32, 13.47], [-4.14, 2.53, 14.06], [-2.76, 0.58, 14.06], [-0.56, 0.0, 14.86], [-2.92, 4.99, 14.92], [-1.79, 2.46, 15.72], [-0.41, 4.4, 15.72], [-4.29, 1.66, 16.3], [-1.94, 0.0, 16.8], [-4.14, 5.85, 17.38], [-2.76, 3.91, 17.38], [-0.56, 3.32, 18.18], [-2.92, 1.66, 18.24], [-1.79, 5.78, 19.04], [-0.41, 1.08, 19.04], [-4.29, 4.99, 19.63], [-1.94, 3.32, 20.12], [-4.14, 2.53, 20.71], [-2.76, 0.58, 20.71], [-0.56, 0.0, 21.5], [-2.92, 4.99, 21.57], [-1.79, 2.46, 22.37], [-0.41, 4.4, 22.37], [-4.29, 1.66, 22.95], [-1.94, 0.0, 23.45], [-4.14, 5.85, 24.03], [-2.76, 3.91, 24.03], [-0.56, 3.33, 24.78], [-2.9, 1.65, 24.88], [-1.83, 5.75, 25.7], [-0.43, 1.05, 25.65], [-4.22, 5.02, 26.31], [-1.89, 3.38, 26.77], [-4.08, 2.57, 27.31], [-2.76, 0.54, 27.47], [-0.52, 6.64, 28.02], [-2.86, 4.93, 28.38], [-1.68, 2.4, 28.99], [-0.43, 4.5, 29.01], [-4.35, 1.63, 29.43], [-6.56, 3.23, 6.95], [-8.88, 2.63, 7.48], [-7.51, 0.64, 7.63], [-5.18, 0.1, 8.22], [-7.5, 5.0, 8.35], [-6.48, 2.42, 9.16], [-5.09, 4.45, 8.89], [-8.96, 1.73, 9.69], [-6.61, 6.61, 10.14], [-8.86, 5.86, 10.74], [-7.45, 3.95, 10.73], [-5.26, 3.34, 11.55], [-7.6, 1.66, 11.62], [-6.49, 5.78, 12.39], [-5.11, 1.08, 12.39], [-8.99, 4.99, 12.98], [-6.64, 3.32, 13.47], [-8.84, 2.53, 14.06], [-7.46, 0.58, 14.06], [-5.27, 0.0, 14.86], [-7.62, 4.99, 14.92], [-6.49, 2.46, 15.72], [-5.11, 4.4, 15.72], [-8.99, 1.66, 16.3], [-6.64, 0.0, 16.8], [-8.84, 5.85, 17.38], [-7.46, 3.91, 17.38], [-5.27, 3.32, 18.18], [-7.62, 1.66, 18.24], [-6.49, 5.78, 19.04], [-5.11, 1.08, 19.04], [-8.99, 4.99, 19.63], [-6.64, 3.32, 20.12], [-8.84, 2.53, 20.71], [-7.46, 0.58, 20.71], [-5.27, 0.0, 21.5], [-7.62, 4.99, 21.57], [-6.49, 2.46, 22.37], [-5.11, 4.4, 22.37], [-8.99, 1.66, 22.95], [-6.64, 0.0, 23.45], [-8.84, 5.85, 24.03], [-7.46, 3.91, 24.03], [-5.24, 3.33, 24.81], [-7.61, 1.66, 24.88], [-6.5, 5.76, 25.68], [-5.09, 1.06, 25.7], [-8.97, 5.02, 26.3], [-6.65, 3.4, 26.7], [-8.84, 2.61, 27.21], [-7.44, 0.57, 27.34], [-5.2, 6.62, 28.05], [-7.59, 5.0, 28.32], [-6.5, 2.42, 28.85], [-5.17, 4.4, 28.81], [-8.84, 1.58, 29.25], [-4.59, 3.0, 41.02], [-3.06, 5.16, 41.02], [-3.83, 0.75, 41.05], [-4.61, 6.3, 39.06], [-3.05, 1.85, 39.05], [-3.83, 4.07, 39.09], [-1.47, 0.75, 37.08], [-6.18, 0.74, 37.08], [-3.83, 0.75, 37.07], [-4.6, 6.29, 35.12], [-3.04, 1.85, 35.07], [-3.83, 4.08, 35.11], [-1.41, 0.7, 33.07], [-3.08, 5.22, 33.09], [-3.82, 0.75, 33.12], [-4.61, 6.32, 30.91], [-3.08, 1.94, 31.27], [-3.86, 4.12, 31.2], [-7.72, 5.21, 41.02], [-6.19, 0.72, 41.02], [-6.96, 2.97, 41.05], [-7.74, 1.86, 39.06], [-6.18, 4.06, 39.05], [-6.96, 6.29, 39.09], [-4.61, 2.97, 37.08], [-9.32, 2.96, 37.08], [-6.96, 2.96, 37.07], [-7.74, 1.86, 35.09], [-6.2, 4.08, 35.11], [-6.96, 6.28, 35.11], [-4.67, 3.01, 33.15], [-6.14, 0.71, 33.14], [-6.97, 2.97, 33.14], [-7.65, 1.83, 31.2], [-6.2, 4.04, 30.97], [-6.9, 6.27, 31.19], [-1.45, 0.78, 41.02], [-9.33, 2.94, 41.02], [-0.69, 5.18, 41.05], [-1.47, 4.08, 39.06], [-9.32, 6.28, 39.05], [-0.69, 1.86, 39.09], [-7.74, 5.18, 37.08], [-3.05, 5.17, 37.08], [-0.7, 5.18, 37.07], [-1.48, 4.08, 35.07], [-9.3, 6.27, 35.09], [-0.69, 1.85, 35.1], [-7.75, 5.17, 33.06], [-9.33, 2.96, 33.1], [-0.68, 5.17, 33.05], [-1.53, 4.14, 31.08], [-9.15, 6.19, 30.76], [-0.74, 1.86, 31.18]], "relaxed_positions_A": [[-1.86, 3.23, 6.95], [-4.18, 2.63, 7.48], [-2.81, 0.64, 7.63], [-0.48, 0.1, 8.22], [-2.8, 5.0, 8.35], [-1.78, 2.42, 9.16], [-0.39, 4.45, 8.89], [-4.26, 1.73, 9.69], [-1.91, 6.61, 10.14], [-4.16, 5.86, 10.74], [-2.75, 3.95, 10.73], [-0.56, 3.34, 11.55], [-2.9, 1.66, 11.62], [-1.79, 5.78, 12.39], [-0.41, 1.08, 12.39], [-4.29, 4.99, 12.98], [-1.94, 3.32, 13.47], [-4.14, 2.53, 14.06], [-2.76, 0.58, 14.06], [-0.56, 0.0, 14.86], [-2.92, 4.99, 14.92], [-1.79, 2.46, 15.72], [-0.41, 4.4, 15.72], [-4.29, 1.66, 16.3], [-1.94, 0.0, 16.8], [-4.14, 5.85, 17.38], [-2.76, 3.91, 17.38], [-0.56, 3.32, 18.18], [-2.92, 1.66, 18.24], [-1.79, 5.78, 19.04], [-0.41, 1.08, 19.04], [-4.29, 4.99, 19.63], [-1.94, 3.32, 20.12], [-4.14, 2.53, 20.71], [-2.76, 0.58, 20.71], [-0.56, 0.0, 21.5], [-2.92, 4.99, 21.57], [-1.79, 2.46, 22.37], [-0.41, 4.4, 22.37], [-4.29, 1.66, 22.95], [-1.94, 0.0, 23.45], [-4.14, 5.85, 24.03], [-2.76, 3.91, 24.03], [-0.57, 3.33, 24.82], [-2.91, 1.66, 24.89], [-1.82, 5.77, 25.67], [-0.41, 1.06, 25.67], [-4.26, 5.02, 26.3], [-1.91, 3.34, 26.78], [-4.12, 2.56, 27.32], [-2.77, 0.56, 27.45], [-0.54, 6.62, 28.01], [-2.88, 4.95, 28.26], [-1.7, 2.4, 29.01], [-0.45, 4.5, 29.04], [-4.33, 1.64, 29.45], [-6.56, 3.23, 6.95], [-8.88, 2.63, 7.48], [-7.51, 0.64, 7.63], [-5.18, 0.1, 8.22], [-7.5, 5.0, 8.35], [-6.48, 2.42, 9.16], [-5.09, 4.45, 8.89], [-8.96, 1.73, 9.69], [-6.61, 6.61, 10.14], [-8.86, 5.86, 10.74], [-7.45, 3.95, 10.73], [-5.26, 3.34, 11.55], [-7.6, 1.66, 11.62], [-6.49, 5.78, 12.39], [-5.11, 1.08, 12.39], [-8.99, 4.99, 12.98], [-6.64, 3.32, 13.47], [-8.84, 2.53, 14.06], [-7.46, 0.58, 14.06], [-5.27, 0.0, 14.86], [-7.62, 4.99, 14.92], [-6.49, 2.46, 15.72], [-5.11, 4.4, 15.72], [-8.99, 1.66, 16.3], [-6.64, 0.0, 16.8], [-8.84, 5.85, 17.38], [-7.46, 3.91, 17.38], [-5.27, 3.32, 18.18], [-7.62, 1.66, 18.24], [-6.49, 5.78, 19.04], [-5.11, 1.08, 19.04], [-8.99, 4.99, 19.63], [-6.64, 3.32, 20.12], [-8.84, 2.53, 20.71], [-7.46, 0.58, 20.71], [-5.27, 0.0, 21.5], [-7.62, 4.99, 21.57], [-6.49, 2.46, 22.37], [-5.11, 4.4, 22.37], [-8.99, 1.66, 22.95], [-6.64, 0.0, 23.45], [-8.84, 5.85, 24.03], [-7.46, 3.91, 24.03], [-5.25, 3.33, 24.81], [-7.61, 1.66, 24.87], [-6.49, 5.77, 25.66], [-5.08, 1.06, 25.7], [-8.99, 5.01, 26.29], [-6.63, 3.37, 26.73], [-8.81, 2.54, 27.28], [-7.46, 0.56, 27.34], [-5.24, 6.65, 28.05], [-7.61, 4.99, 28.21], [-6.52, 2.46, 28.95], [-5.17, 4.46, 28.9], [-8.88, 1.49, 29.35], [-4.54, 3.02, 41.14], [-3.01, 5.18, 41.14], [-3.78, 0.78, 41.17], [-4.56, 6.32, 39.18], [-3.0, 1.87, 39.18], [-3.78, 4.1, 39.21], [-1.43, 0.78, 37.21], [-6.14, 0.76, 37.21], [-3.78, 0.77, 37.19], [-4.56, 6.31, 35.24], [-2.98, 1.86, 35.18], [-3.79, 4.11, 35.23], [-1.32, 0.72, 33.1], [-3.04, 5.28, 33.19], [-3.74, 0.79, 33.26], [-4.55, 6.25, 30.84], [-3.1, 1.94, 31.33], [-3.85, 4.1, 31.39], [-7.68, 5.24, 41.14], [-6.15, 0.75, 41.14], [-6.92, 2.99, 41.17], [-7.69, 1.89, 39.18], [-6.14, 4.09, 39.18], [-6.92, 6.31, 39.21], [-4.56, 2.99, 37.21], [-9.27, 2.98, 37.21], [-6.92, 2.99, 37.19], [-7.69, 1.88, 35.2], [-6.16, 4.12, 35.24], [-6.92, 6.31, 35.22], [-4.63, 3.03, 33.29], [-6.06, 0.73, 33.22], [-6.94, 2.98, 33.27], [-7.67, 1.81, 31.29], [-6.15, 3.99, 31.08], [-6.79, 6.25, 31.31], [-1.41, 0.8, 41.14], [-9.28, 2.96, 41.14], [-0.65, 5.21, 41.17], [-1.43, 4.1, 39.18], [-9.27, 6.3, 39.18], [-0.65, 1.88, 39.21], [-7.7, 5.21, 37.21], [-3.0, 5.2, 37.21], [-0.65, 5.2, 37.19], [-1.44, 4.11, 35.19], [-9.26, 6.3, 35.19], [-0.64, 1.87, 35.2], [-7.7, 5.18, 33.15], [-9.29, 2.99, 33.21], [-0.63, 5.19, 33.16], [-1.53, 4.18, 31.17], [-8.97, 6.08, 30.71], [-0.74, 1.99, 31.26]], "largest_force_eV_per_A": 0.07}, "notes_on_the_results": {"warnings": ["Alone, the slab of RuSi has states deep in its gap, as a face that isn't fully reconstructed does. Its bare levels, the dipole and the work may therefore be far from a real surface's, and so may the line-up where the crystals hardly bond.", "The Fermi level has reached r²SCAN's own valence band, whose carriers hold it back, so the barriers are less sure. The edges are read just behind the relaxed atoms."]}, "run_times": ["structure search with the learned potential PET-MAD and D3 (166 atoms): 225 s on 16 vCPUs (Intel Xeon).", "r²SCAN+rVV10 potentials and edges of a bulk crystal in our DFT code (8 atoms): 6 s on 16 vCPUs (AMD EPYC).", "HSE06 band edges of a bulk crystal in our DFT code (8 atoms): 9 s on 16 vCPUs (AMD EPYC).", "r²SCAN+rVV10 relaxation of a slab in our DFT code, 3 runs (54 to 166 atoms): 55 to 676 s each on 16 vCPUs (AMD EPYC).", "r²SCAN+rVV10 single point of a slab in our DFT code (166 atoms): 210 s on 60 vCPUs (Intel Xeon).", "r²SCAN+rVV10 single point of a slab in our DFT code, 2 runs (54 to 112 atoms): 101 to 130 s each on 16 vCPUs (AMD EPYC)."]}